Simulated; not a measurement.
{"series": "Ordered monolayers: R = octyl; bare tetragonal W₂N(001), of the β-Mo₂N type, with an N-rich top layer; 5.46 molecules per nm²", "what_changes": "the head", "about": "These values are gathered from the members' own records, and the series may have further members that aren't given here. A pair of members is compared in the methods that have both. The methods disagree on it if two put it in opposite orders, each by more than any stated margin, and it's otherwise too close to tell if one is within that margin. Signs are counted likewise. A percentage is null where the mean size is within the margin. Agreement between methods doesn't show that they're right.", "quantities": [{"quantity": "the energy of the equation, per molecule, in eV", "methods_and_checks": ["Plane-wave PAW DFT in VASP 6.6.1, at 0 K with no vibrations. rev-vdW-DF2 relaxed the structures, and r²SCAN+rVV10, optB88-vdW and BEEF-vdW are single points on those. These calculations missed our marks against measured monolayers, as their changes of work function are off by 69 to 87%, mostly too negative, and their energies are unchecked. A second, harder search of 55 random layers found a packing over 0.1 eV lower for 3 of them, by up to 0.3 eV (16%). It moved their changes of work function, which depend strongly on the packing, by about 0.14 eV (12%) on average, and by up to 1.6 eV."], "members": [{"member": "R–COOH → RCOO* + ½ H₂", "rev-vdW-DF2": -3.16, "r²SCAN+rVV10": -3.46, "optB88-vdW": -3.53, "BEEF-vdW": -2.66}, {"member": "R–NH₂ → RNH₂*", "rev-vdW-DF2": -1.78, "r²SCAN+rVV10": -1.94, "optB88-vdW": -2.05, "BEEF-vdW": -1.2}, {"member": "R–SH → RS* + ½ H₂", "rev-vdW-DF2": -2.46, "r²SCAN+rVV10": -2.6, "optB88-vdW": -2.73, "BEEF-vdW": -1.91}], "agreement": {"margin": 0.1, "all methods": {"on_each_member's_sign": {"agree": 3, "disagree": 0}, "on_each_pair's_order": {"agree": 3, "disagree": 0}}, "r²SCAN+rVV10 against rev-vdW-DF2": {"on_each_member's_sign": {"agree": 3, "disagree": 0}, "on_each_pair's_order": {"agree": 3, "disagree": 0}, "mean_difference": -0.2, "mean_absolute_difference_as_percent_of_the_mean_size": 8.1, "mean_absolute_difference_in_changes_between_members_as_percent_of_their_mean_size": 11.6}, "optB88-vdW against rev-vdW-DF2": {"on_each_member's_sign": {"agree": 3, "disagree": 0}, "on_each_pair's_order": {"agree": 3, "disagree": 0}, "mean_difference": -0.303, "mean_absolute_difference_as_percent_of_the_mean_size": 12.3, "mean_absolute_difference_in_changes_between_members_as_percent_of_their_mean_size": 7.2}, "BEEF-vdW against rev-vdW-DF2": {"on_each_member's_sign": {"agree": 3, "disagree": 0}, "on_each_pair's_order": {"agree": 3, "disagree": 0}, "mean_difference": 0.543, "mean_absolute_difference_as_percent_of_the_mean_size": 22.0, "mean_absolute_difference_in_changes_between_members_as_percent_of_their_mean_size": 5.8}}}, {"quantity": "the change of work function, in eV"}]}